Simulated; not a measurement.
{"material": "Pm-3m LaAlO₃(110) on Fm-3m PbSe(110)", "family": "junctions of semiconductors and insulators", "design": {"substrate": "PbSe", "film": "LaAlO3 Pm-3m", "fit": 1}, "method": "One abrupt interface between two stoichiometric slabs in vacuum, at 0 K, with the film strained to the substrate. Indices are on the axes of each space group's standard setting. Each crystal was relaxed beforehand in r²SCAN+rVV10 in VASP. The learned potential PET-MAD ranked its faces and endings, and with D3 chose the arrangement, and but for magnetic metals and some other magnets set the film's thinning and inner displacements and each slab's far face, which DFT holds as they are. r²SCAN+rVV10 in our DFT code (PAW, 480 eV, dipole correction) relaxed up to 6 Å on each side of the interface, and the same atoms of each slab alone, for up to three pairs of endings. The values are those of the pair with the highest work of separation less the cost of its two cuts, which is the potential's less what the bare slabs gain in DFT. Band edges are those of the unstrained bulk crystals in HSE06, plus any spin–orbit shift, lined up by the atoms' potentials in each slab's middle, and followed to the interface along any field there. The spin–orbit shifts of PbSe are HSE06's own, on that build. They're how far the whole zone's edges move, against the mean potential, when the coupling is turned on. The spin–orbit shifts of LaAlO₃ are from r²SCAN in VASP.", "check_against_measurements": {"summary": "The valence offsets were compared with published measurements on 103 pairs, whatever face was measured, and the conduction offsets on 40, many of them derived from measured gaps. They were 0.91 and 0.93 eV off (root mean square). Half of the valence offsets were within 0.38 eV, but 19 missed by over 1 eV, and the worst by 3.9 eV. Sorted afterwards, those with a face that is said to be made neutral by a partly filled plane, or with a warning of a field, did no better than predicting no change, and those with a gap of over 6 eV were about 1.2 eV off. The work and the dipole are unchecked. About a fifth of the library was added after this comparison: most of its magnets, ordered alloys and semimetals, every crystal of over 24 atoms, and those with Pr, Nd or a noble gas.", "properties": {"valence offset": {"bar": "missed, with a mean error in a change of 0.92 eV, against a bar of 0.35 and 1.76 for predicting no change", "least_change_taken_as_resolved": "0.95 eV"}, "conduction offset": {"bar": "missed, with a mean error in a change of 0.70 eV, against a bar of 0.35 and 1.42 for predicting no change", "least_change_taken_as_resolved": "0.95 eV"}}}, "known_limit": "Our DFT code often warns that a k-mesh, which is shifted off Γ, lacks the crystal's symmetry. For 107 bulk crystals with that warning, the HSE06 gaps were within 0.1 eV of VASP's. Its effect on the slabs is untested.", "warnings": ["Nothing tests how far the two crystals would react in time, or whether this interface could be grown. Other faces, endings or oxygen contents can give very different values."], "caution": "Some of these results are doubtful; see the notes after them.", "substrate": {"formula": "PbSe", "space_group": "Fm-3m", "lattice_lengths_A": [6.145, 6.145, 6.145], "face": "(110)", "cells_in_the_ending": 1, "outer_planes_before_relaxing": "PbSe, PbSe at 2.2 Å", "on_the_relaxed_bare_face": "each element's outermost atom lies at a depth of 0.0 Å for Se and 0.0 Å for Pb", "hse06_gap_eV": 0.15, "r2scan_rvv10_gap_without_spin_orbit_coupling_eV": 0.57, "spin_orbit_coupling_included": true, "bare_ionisation_energy_eV": 4.62, "bare_electron_affinity_eV": 4.47}, "film": {"formula": "LaAlO3", "space_group": "Pm-3m", "lattice_lengths_A": [3.775, 3.775, 3.775], "face": "(110)", "cells_in_the_ending": 1, "outer_planes_before_relaxing": "O, LaAlO at 1.3 Å, O₂ at 2.7 Å (the cut goes through a plane of O₂, and leaves it partly filled, with O)", "on_the_relaxed_bare_face": "each element's outermost atom lies at a depth of 0.0 Å for O, 0.9 Å for La and 1.1 Å for Al", "note": "The lattice lengths are the unstrained crystal's, and the bare levels the strained film's.", "hse06_gap_eV": 4.87, "r2scan_rvv10_gap_without_spin_orbit_coupling_eV": 4.0, "spin_orbit_coupling_included": true, "bare_ionisation_energy_eV": 7.42, "bare_electron_affinity_eV": 2.55}, "fit": "4 cells of LaAlO₃(110) on 3 of PbSe(110), with [001] along [1-1-2], in 80.1 Å² and 206 atoms; the film is strained by −0.3% and −0.3% in the plane and +0.3% along its normal", "values": {"valence_offset_eV": -2.59, "conduction_offset_eV": 2.13, "work_of_separation_J_per_m2": 0.58, "shortest_distance_across_A": 2.44, "interface_dipole_eV": 0.21, "alignment": "straddling (type I), with the lower conduction edge in PbSe and the higher valence edge in PbSe"}, "standard_errors": {}, "definitions": {"valence_offset_eV": "The film's valence edge less the substrate's.", "conduction_offset_eV": "The film's conduction edge less the substrate's.", "work_of_separation_J_per_m2": "The energy to part the interface into two relaxed slabs, with the film still strained.", "shortest_distance_across_A": "The shortest distance between an atom of the substrate and one of the film.", "interface_dipole_eV": "How far joining raises the film's levels against the substrate's, from where a common vacuum level puts them."}, "search": ["the learned potential PET-MAD, with D3's dispersion, relaxed 32 placings, and has a work of separation of 0.65 J/m² for this one", "PbSe ends, before relaxing and in one cell of its face, in PbSe, PbSe at 2.2 Å", "LaAlO₃ ends, before relaxing and in one cell of its face, in O, LaAlO at 1.3 Å, O₂ at 2.7 Å (the cut goes through a plane of O₂, and leaves it partly filled, with O)"], "other_endings": [], "bonding": "shortest distance across 2.44 Å (O–Pb, the film's atom first); contacts within 1.17 times their covalent radii and 0.7 Å of both atoms' shortest: O–Pb 1.2 per nm² at 2.44 Å, Al–Se 1.2 per nm² at 2.72 Å, La–Se 3.7 per nm² at 3.17–3.30 Å", "structure": {"cell_A": [[4.345, 6.145, 0.0], [-8.69, 6.145, 0.0], [0.0, 0.0, 56.0]], "symbols": "Pb Se Pb Se Pb Se Pb Se Pb Se Pb Se Pb Se Pb Se Pb Se Pb Se Pb Se Pb Se Pb Se Pb Se Pb Se Pb Se Pb Se Pb Se Pb Se Pb Se Pb Se Pb Se Pb Se Pb Se Pb Se Pb Se Pb Se Pb Se Pb Se Pb Se Pb Se Pb Se Pb Se O La Al O O O La Al O O O La Al O O O La Al O O O La Al O O O La Al O O O La Al O O O La Al O O O La Al O O O La Al O O O La Al O O O La Al O O O La Al O O O La Al O O O La Al O O O La Al O O O La Al O O O La Al O O O La Al O O O La Al O O O La Al O O O La Al O O O La Al O O O La Al O O O La Al O O O La Al O O O La Al O O O La Al O O", "substrate_atoms": 66, "positions_from_the_learned_potential_A": [[-4.34, 6.34, 7.14], [-4.35, 9.13, 7.1], [-2.18, 9.23, 9.05], [-2.17, 6.14, 9.07], [-4.34, 6.17, 11.45], [-4.34, 9.18, 11.46], [-2.17, 9.22, 13.54], [-2.17, 6.14, 13.54], [-4.35, 6.14, 15.71], [-4.35, 9.22, 15.71], [-2.17, 9.22, 17.88], [-2.17, 6.14, 17.88], [-4.35, 6.14, 20.05], [-4.35, 9.22, 20.05], [-2.17, 9.22, 22.23], [-2.17, 6.14, 22.23], [-4.28, 6.1, 24.32], [-4.3, 9.2, 24.33], [-2.14, 9.18, 26.6], [-2.18, 6.09, 26.64], [-4.39, 6.32, 28.52], [-4.35, 9.12, 28.33], [0.0, 0.2, 7.14], [-0.0, 2.99, 7.1], [2.17, 3.08, 9.05], [-6.52, 6.14, 9.07], [0.0, 0.03, 11.45], [0.0, 3.04, 11.46], [2.17, 3.07, 13.54], [-6.52, 6.14, 13.54], [0.0, 0.0, 15.71], [0.0, 3.07, 15.71], [2.17, 3.07, 17.88], [-6.52, 6.14, 17.88], [0.0, 0.0, 20.05], [0.0, 3.07, 20.05], [2.17, 3.07, 22.23], [-6.52, 6.14, 22.23], [4.25, 6.13, 24.39], [-0.18, 3.06, 24.47], [2.12, 3.11, 26.57], [-6.48, 6.08, 26.63], [-4.17, 12.11, 28.69], [0.25, 2.83, 28.76], [0.0, 6.34, 7.14], [-0.0, 9.13, 7.1], [-2.18, 3.08, 9.05], [2.17, 6.14, 9.07], [0.0, 6.17, 11.45], [0.0, 9.18, 11.46], [-2.17, 3.07, 13.54], [2.17, 6.14, 13.54], [0.0, 6.14, 15.71], [-4.35, 3.07, 15.71], [-2.17, 3.07, 17.88], [2.17, 6.14, 17.88], [0.0, 6.14, 20.05], [-4.35, 3.07, 20.05], [-2.17, 3.07, 22.23], [2.17, 6.14, 22.23], [0.03, 6.21, 24.45], [-4.27, 3.06, 24.3], [-1.94, 3.02, 26.83], [2.15, 6.14, 26.6], [-0.11, 6.53, 28.95], [-0.84, 9.32, 29.35], [-3.0, 10.82, 48.9], [-3.31, 8.74, 47.93], [-4.22, 11.68, 47.82], [-5.55, 10.32, 48.0], [3.22, 6.42, 46.67], [-3.34, 11.06, 46.37], [-5.45, 10.25, 45.18], [-2.17, 10.23, 45.2], [-3.24, 8.69, 45.2], [-3.21, 10.97, 43.8], [3.29, 6.37, 43.91], [1.08, 5.63, 42.52], [-4.35, 11.77, 42.52], [-5.43, 10.23, 42.52], [3.26, 6.4, 41.19], [-3.26, 11.0, 41.19], [-5.43, 10.24, 39.85], [2.17, 7.16, 39.85], [1.08, 5.63, 39.85], [-3.26, 11.0, 38.51], [3.26, 6.39, 38.51], [1.08, 5.63, 37.17], [-4.35, 11.77, 37.17], [-5.43, 10.23, 37.17], [3.29, 6.39, 35.8], [-3.23, 10.99, 35.87], [-5.42, 10.22, 34.56], [2.18, 7.18, 34.5], [1.13, 5.6, 34.52], [-3.32, 11.01, 33.27], [3.2, 6.43, 33.05], [1.07, 5.62, 32.0], [-4.27, 11.75, 31.96], [-5.54, 10.29, 31.74], [-3.19, 11.1, 30.67], [1.35, 7.74, 48.9], [1.04, 5.66, 47.93], [0.13, 8.61, 47.82], [-1.2, 7.24, 48.0], [-1.13, 9.49, 46.67], [1.0, 7.99, 46.37], [-1.1, 7.18, 45.18], [2.17, 7.16, 45.2], [1.1, 5.61, 45.2], [1.13, 7.9, 43.8], [-1.05, 9.44, 43.91], [-3.26, 8.7, 42.52], [-0.0, 8.7, 42.52], [-1.09, 7.16, 42.52], [-1.09, 9.47, 41.19], [1.08, 7.93, 41.19], [-1.09, 7.16, 39.85], [-2.18, 10.24, 39.85], [-3.26, 8.7, 39.85], [1.08, 7.93, 38.51], [-1.09, 9.47, 38.51], [-3.26, 8.7, 37.17], [-0.0, 8.7, 37.17], [-1.09, 7.16, 37.17], [-1.05, 9.46, 35.79], [1.11, 7.91, 35.87], [-1.11, 7.22, 34.5], [-2.18, 10.22, 34.48], [-3.23, 8.68, 34.54], [0.99, 7.94, 33.27], [-1.14, 9.51, 33.01], [-3.28, 8.82, 31.45], [0.09, 8.62, 31.79], [-1.2, 7.25, 31.77], [1.38, 7.6, 30.74], [-5.17, 7.74, 48.9], [-5.48, 5.66, 47.93], [-6.39, 8.61, 47.82], [-7.72, 7.24, 48.0], [1.05, 3.35, 46.67], [-5.52, 7.99, 46.37], [-7.62, 7.18, 45.18], [-4.34, 7.16, 45.2], [-5.42, 5.61, 45.2], [-5.39, 7.9, 43.8], [1.12, 3.3, 43.91], [-1.09, 2.55, 42.52], [-6.52, 8.7, 42.52], [-7.61, 7.16, 42.52], [1.08, 3.32, 41.19], [-5.43, 7.93, 41.19], [-7.61, 7.16, 39.85], [-0.0, 4.09, 39.85], [-1.09, 2.55, 39.85], [-5.43, 7.93, 38.51], [1.08, 3.32, 38.51], [-1.09, 2.55, 37.17], [-6.52, 8.7, 37.17], [-7.61, 7.16, 37.17], [1.13, 3.28, 35.78], [-5.38, 7.89, 35.91], [-7.62, 7.18, 34.54], [-0.02, 4.08, 34.51], [-1.09, 2.56, 34.49], [-5.54, 8.02, 33.37], [1.0, 3.38, 33.0], [-1.13, 2.65, 31.62], [-6.42, 8.61, 31.91], [-7.73, 7.27, 31.84], [-5.24, 7.68, 30.83], [-0.82, 4.67, 48.9], [-1.13, 2.59, 47.93], [-2.04, 5.54, 47.82], [-3.38, 4.17, 48.0], [-3.3, 6.42, 46.67], [-1.17, 4.92, 46.37], [-3.28, 4.11, 45.18], [0.0, 4.09, 45.2], [-1.07, 2.54, 45.2], [-1.04, 4.82, 43.8], [-3.22, 6.37, 43.91], [-5.43, 5.63, 42.52], [-2.18, 5.63, 42.52], [-3.26, 4.09, 42.52], [-3.26, 6.4, 41.19], [-1.09, 4.86, 41.19], [-3.26, 4.09, 39.85], [-4.35, 7.16, 39.85], [-5.43, 5.63, 39.85], [-1.09, 4.86, 38.51], [-3.26, 6.39, 38.51], [-5.43, 5.63, 37.17], [-2.18, 5.63, 37.17], [-3.26, 4.09, 37.17], [-3.22, 6.34, 35.76], [-1.04, 4.82, 35.9], [-3.27, 4.08, 34.5], [-4.34, 7.17, 34.48], [-5.43, 5.62, 34.46], [-1.13, 4.96, 33.32], [-3.35, 6.46, 32.97], [-5.48, 5.61, 31.85], [-2.07, 5.6, 31.93], [-3.24, 4.1, 31.83], [-0.93, 4.91, 30.7]], "relaxed_positions_A": [[-4.34, 6.34, 7.14], [-4.35, 9.13, 7.1], [-2.18, 9.23, 9.05], [-2.17, 6.14, 9.07], [-4.34, 6.17, 11.45], [-4.34, 9.18, 11.46], [-2.17, 9.22, 13.54], [-2.17, 6.14, 13.54], [-4.35, 6.14, 15.71], [-4.35, 9.22, 15.71], [-2.17, 9.22, 17.88], [-2.17, 6.14, 17.88], [-4.35, 6.14, 20.05], [-4.35, 9.22, 20.05], [-2.17, 9.22, 22.23], [-2.17, 6.14, 22.23], [-4.29, 6.11, 24.29], [-4.32, 9.19, 24.32], [-2.16, 9.18, 26.58], [-2.19, 6.07, 26.6], [-4.37, 6.32, 28.48], [-4.38, 9.14, 28.32], [0.0, 0.2, 7.14], [-0.0, 2.99, 7.1], [2.17, 3.08, 9.05], [-6.52, 6.14, 9.07], [0.0, 0.03, 11.45], [0.0, 3.04, 11.46], [2.17, 3.07, 13.54], [-6.52, 6.14, 13.54], [0.0, 0.0, 15.71], [0.0, 3.07, 15.71], [2.17, 3.07, 17.88], [-6.52, 6.14, 17.88], [0.0, 0.0, 20.05], [0.0, 3.07, 20.05], [2.17, 3.07, 22.23], [-6.52, 6.14, 22.23], [4.26, 6.13, 24.36], [-0.17, 3.04, 24.44], [2.12, 3.12, 26.54], [-6.48, 6.07, 26.62], [-4.17, 12.1, 28.67], [0.27, 2.81, 28.74], [0.0, 6.34, 7.14], [-0.0, 9.13, 7.1], [-2.18, 3.08, 9.05], [2.17, 6.14, 9.07], [0.0, 6.17, 11.45], [0.0, 9.18, 11.46], [-2.17, 3.07, 13.54], [2.17, 6.14, 13.54], [0.0, 6.14, 15.71], [-4.35, 3.07, 15.71], [-2.17, 3.07, 17.88], [2.17, 6.14, 17.88], [0.0, 6.14, 20.05], [-4.35, 3.07, 20.05], [-2.17, 3.07, 22.23], [2.17, 6.14, 22.23], [0.05, 6.22, 24.41], [-4.28, 3.06, 24.32], [-1.93, 3.01, 26.8], [2.13, 6.13, 26.59], [-0.13, 6.51, 28.9], [-0.82, 9.33, 29.31], [-3.0, 10.83, 48.9], [-3.31, 8.75, 47.93], [-4.22, 11.69, 47.82], [-5.55, 10.33, 48.0], [3.22, 6.43, 46.67], [-3.34, 11.07, 46.37], [-5.45, 10.26, 45.18], [-2.17, 10.24, 45.2], [-3.24, 8.7, 45.2], [-3.21, 10.98, 43.8], [3.29, 6.38, 43.91], [1.09, 5.64, 42.53], [-4.35, 11.78, 42.52], [-5.43, 10.25, 42.52], [3.26, 6.41, 41.19], [-3.26, 11.01, 41.19], [-5.43, 10.25, 39.85], [2.17, 7.17, 39.85], [1.09, 5.64, 39.85], [-3.26, 11.01, 38.51], [3.26, 6.41, 38.51], [1.09, 5.64, 37.17], [-4.35, 11.78, 37.17], [-5.43, 10.25, 37.17], [3.29, 6.4, 35.79], [-3.23, 10.99, 35.87], [-5.41, 10.23, 34.54], [2.17, 7.19, 34.49], [1.13, 5.61, 34.51], [-3.32, 11.03, 33.27], [3.2, 6.44, 33.04], [1.08, 5.63, 31.97], [-4.27, 11.75, 31.95], [-5.53, 10.3, 31.73], [-3.18, 11.1, 30.66], [1.35, 7.75, 48.9], [1.04, 5.67, 47.93], [0.13, 8.62, 47.82], [-1.2, 7.26, 48.0], [-1.13, 9.5, 46.67], [1.0, 8.0, 46.37], [-1.1, 7.19, 45.18], [2.18, 7.17, 45.2], [1.1, 5.62, 45.2], [1.13, 7.91, 43.8], [-1.05, 9.45, 43.91], [-3.26, 8.71, 42.53], [-0.0, 8.71, 42.52], [-1.09, 7.17, 42.52], [-1.09, 9.48, 41.19], [1.09, 7.94, 41.19], [-1.09, 7.17, 39.85], [-2.17, 10.25, 39.85], [-3.26, 8.71, 39.85], [1.08, 7.94, 38.51], [-1.09, 9.48, 38.51], [-3.26, 8.71, 37.17], [-0.0, 8.71, 37.17], [-1.09, 7.17, 37.17], [-1.04, 9.47, 35.78], [1.11, 7.92, 35.87], [-1.12, 7.23, 34.49], [-2.18, 10.23, 34.47], [-3.23, 8.69, 34.54], [0.98, 7.95, 33.26], [-1.14, 9.52, 33.0], [-3.27, 8.82, 31.41], [0.1, 8.63, 31.77], [-1.2, 7.26, 31.77], [1.39, 7.61, 30.73], [-5.17, 7.75, 48.9], [-5.48, 5.67, 47.93], [-6.39, 8.62, 47.82], [-7.72, 7.26, 48.0], [1.05, 3.36, 46.67], [-5.51, 8.0, 46.37], [-7.62, 7.19, 45.18], [-4.34, 7.17, 45.2], [-5.41, 5.62, 45.2], [-5.39, 7.91, 43.8], [1.12, 3.31, 43.91], [-1.09, 2.56, 42.53], [-6.52, 8.71, 42.52], [-7.6, 7.17, 42.52], [1.08, 3.33, 41.19], [-5.43, 7.94, 41.19], [-7.6, 7.17, 39.85], [-0.0, 4.1, 39.85], [-1.09, 2.56, 39.85], [-5.43, 7.94, 38.51], [1.09, 3.33, 38.51], [-1.09, 2.56, 37.17], [-6.52, 8.71, 37.17], [-7.6, 7.17, 37.17], [1.13, 3.29, 35.77], [-5.37, 7.9, 35.91], [-7.62, 7.2, 34.52], [-0.01, 4.09, 34.51], [-1.09, 2.57, 34.48], [-5.55, 8.03, 33.36], [1.0, 3.39, 32.99], [-1.12, 2.66, 31.58], [-6.41, 8.61, 31.9], [-7.73, 7.28, 31.83], [-5.23, 7.69, 30.83], [-0.82, 4.68, 48.9], [-1.13, 2.6, 47.93], [-2.04, 5.55, 47.82], [-3.37, 4.18, 48.0], [-3.3, 6.43, 46.67], [-1.17, 4.93, 46.37], [-3.28, 4.12, 45.18], [0.0, 4.1, 45.2], [-1.07, 2.55, 45.2], [-1.04, 4.83, 43.8], [-3.22, 6.38, 43.91], [-5.43, 5.64, 42.53], [-2.17, 5.64, 42.52], [-3.26, 4.1, 42.52], [-3.26, 6.41, 41.19], [-1.09, 4.87, 41.19], [-3.26, 4.1, 39.85], [-4.35, 7.17, 39.85], [-5.43, 5.64, 39.85], [-1.09, 4.87, 38.51], [-3.26, 6.41, 38.51], [-5.43, 5.64, 37.17], [-2.17, 5.64, 37.17], [-3.26, 4.1, 37.17], [-3.22, 6.35, 35.75], [-1.03, 4.83, 35.91], [-3.27, 4.09, 34.49], [-4.34, 7.19, 34.47], [-5.42, 5.63, 34.46], [-1.13, 4.97, 33.32], [-3.35, 6.47, 32.95], [-5.47, 5.61, 31.83], [-2.06, 5.61, 31.92], [-3.24, 4.12, 31.83], [-0.93, 4.93, 30.7]], "largest_force_eV_per_A": 0.054}, "notes_on_the_results": {"warnings": ["Spin–orbit coupling may close or invert PbSe's gap, so its edges may be out by a few tenths of an eV.", "LaAlO₃'s bare levels, and so the dipole, are those of its partly filled plane, and may be far from a real surface's. So may the line-up, where the crystals hardly bond.", "The comparison with measurements had no search of the whole zone, and took every spin–orbit shift from r²SCAN, so it doesn't test how the edges of PbSe are found here."]}, "run_times": ["structure search with the learned potential PET-MAD and D3 (206 atoms): 474 s on 16 vCPUs (Intel Xeon).", "r²SCAN+rVV10 potentials and edges of a bulk crystal in our DFT code, 2 runs (2 to 5 atoms): 4 s each on 16 vCPUs (AMD EPYC).", "HSE06 band edges of a bulk crystal in our DFT code, 2 runs (2 to 5 atoms): 5 to 6 s each on 16 vCPUs (AMD EPYC).", "r²SCAN+rVV10 relaxation of a slab in our DFT code, 3 runs (66 to 206 atoms): 46 to 858 s each on 16 vCPUs (AMD EPYC).", "r²SCAN+rVV10 single point of a slab in our DFT code, 3 runs (66 to 206 atoms): 66 to 474 s each on 16 vCPUs (AMD EPYC, Intel Xeon).", "HSE06 band edges of PbSe, at listed points and over the zone, in our DFT code (2 atoms): 9 s on 16 vCPUs (Intel Xeon).", "HSE06 band edges of PbSe over the zone, without and with spin–orbit coupling, each started from r²SCAN, in our DFT code (2 atoms): 41 s on 16 vCPUs (Intel Xeon).", "HSE06 band edges of LaAlO₃, at listed points and over the zone, in our DFT code (5 atoms): 9 s on 16 vCPUs (AMD EPYC)."]}